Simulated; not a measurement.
{"formula": "Y3WO6(BO3)", "space_group": "P6_3", "property": "lattice thermal conductivity", "of": {"temperature_K": 300}, "method": {"name": "the phonons' Boltzmann equation with three-phonon, four-phonon and isotope scattering, and wave-like tunnelling between branches, on forces from r²SCAN", "program": "The DFT code, phono3py 4.13 and FourPhonon 1.3, with our own scripts for the force constants", "known_error": "In our test of r²SCAN near 300 K on 44 crystals that are bonded in three dimensions, it lay typically 13% above single crystals' measured values and 50% above polycrystals', and one in ten was off by a factor of 2."}, "notes": ["The crystal is taken as perfectly ordered, and any mixing of its elements on one kind of site, as in a solid solution, would usually lower the conductivity, and greatly if their masses differ widely.", "The conductivity is a mean over directions, for the perfect lattice as it is at 0 K, whether or not that survives to this temperature.", "The force constants were fitted to the forces in 50 randomly displaced supercells, with Born charges found by perturbation theory with r²SCAN.", "The strongest bonds set the cubic forces' share, which says little of a loosely held atom.", "The carriers' medians are weighted by the heat that each mode carries, and that of the free path needn't be the product of the other two. These medians follow whichever modes still carry the heat, so more scattering can raise them.", "Branches are counted from the lowest at each wavevector.", "The phonons' mesh has 225 wavevectors, and a listed mode's share of the heat is that of all its equivalent wavevectors together. The modes nearest Γ also stand for the longer waves that the mesh misses, so their shares, and those of the lowest frequencies, depend on the mesh.", "Tunnelling between branches is in the conductivity, and is left out of the shares of the heat and of the medians.", "An element's sites are numbered in the order in which the structure lists them.", "Wavevectors q are in the reciprocal axes of the conventional cell.", "The values leave out spin–orbit coupling.", "The remaining notes are on the crystal's structure and ground state.", "In a wide-gap oxide of Ti, V, Nb, Ta, Mo or W, the gap in r²SCAN is typically 0 to 15% below the measured edge of absorption, by our tests."], "structure": {"cell": {"a": 8.467, "c": 5.341}, "sites": [["Y", "6c", 0.0822, 0.3579, 0], ["W", "2b", "1/3", "2/3", 0.4587], ["B", "2a", 0, 0, 0.3329], ["O", "6c", 0.0556, 0.1819, 0.3424], ["O", "6c", 0.1331, 0.6175, 0.2252], ["O", "6c", 0.1982, 0.733, 0.6668]], "relaxed_in": "r²SCAN", "starting_structure": "a guess, made by putting other elements into another crystal's structure, and relaxing or resizing it with learned potentials"}, "values": {"conductivity_W_per_m_K": 2.5, "conductivity_by_axis_W_per_m_K": {"a": 2.1, "b": 2.1, "c": 3.2}, "isotopically_pure_conductivity_W_per_m_K": 2.6, "conductivity_in_100_nm_grains_W_per_m_K": 2.0, "conductivity_by_axis_within_one_100_nm_grain_W_per_m_K": {"a": 1.7, "b": 1.7, "c": 2.6}, "frequency_below_which_heat_is_carried_in_100_nm_grains_cm-1": {"50%": 63, "90%": 254}, "percent_of_heat_by_the_lowest_three_branches_in_100_nm_grains": 68, "lattice_thermal_diffusivity_mm2_per_s": 1.0, "isochoric_heat_capacity_MJ_per_m3_K": 2.52, "heat_carriers": {"median_free_path_nm": 18, "median_speed_km_per_s": 3.0, "median_lifetime_ps": 5.3, "percent_of_heat_capacity_that_carries_half_the_heat": 0.57}, "frequency_below_which_heat_is_carried_cm-1": {"50%": 54, "90%": 203}, "percent_of_heat_by_frequency_cm-1": {"0 to 50": 44, "50 to 100": 37, "100 to 150": 7, "150 to 200": 3, "200 to 250": 2, "250 to 300": 2, "300 to 350": 2, "over 350": 4}, "percent_of_heat_by_branch": {"1": 23, "2": 35, "3": 18, "4": 3, "5": 2, "6": 2, "7 to 84": 17}, "modes_that_carry_the_most_heat": [{"branch": 2, "at": "q = (1/5, 0, 1/9)", "equivalent_wavevectors": 12, "frequency_cm-1": 39, "speed_km_per_s": 3.2, "lifetime_ps": 23, "percent_of_heat": 12.2}, {"branch": 2, "at": "q = (1/5, 0, 0)", "equivalent_wavevectors": 6, "frequency_cm-1": 31, "speed_km_per_s": 3.2, "lifetime_ps": 19, "percent_of_heat": 6.3}, {"branch": 1, "at": "q = (1/5, 0, 1/9)", "equivalent_wavevectors": 12, "frequency_cm-1": 37, "speed_km_per_s": 3.1, "lifetime_ps": 12, "percent_of_heat": 6.2}, {"branch": 1, "at": "q = (1/5, 0, 0)", "equivalent_wavevectors": 6, "frequency_cm-1": 29, "speed_km_per_s": 3.1, "lifetime_ps": 17, "percent_of_heat": 5.3}, {"branch": 3, "at": "q = (0, 0, 1/9)", "equivalent_wavevectors": 2, "frequency_cm-1": 43, "speed_km_per_s": 6.1, "lifetime_ps": 16, "percent_of_heat": 5.2}, {"branch": 3, "at": "q = (1/5, 0, 0)", "equivalent_wavevectors": 6, "frequency_cm-1": 51, "speed_km_per_s": 5.1, "lifetime_ps": 4.5, "percent_of_heat": 3.8}, {"branch": 3, "at": "q = (1/5, 0, 1/9)", "equivalent_wavevectors": 12, "frequency_cm-1": 63, "speed_km_per_s": 4.9, "lifetime_ps": 2.9, "percent_of_heat": 3.6}, {"branch": 2, "at": "q = (1/5, 1/5, 1/9)", "equivalent_wavevectors": 12, "frequency_cm-1": 56, "speed_km_per_s": 3.0, "lifetime_ps": 7.2, "percent_of_heat": 2.8}], "heat_capacity_weighted_anharmonic_linewidth_percent_of_frequency": 2.7, "cubic_forces_at_classical_thermal_displacements_percent_of_harmonic": 14, "four_phonon_percent_of_heat_carrying_phonons_scattering": 6, "tunnelling_percent_of_conductivity": 20}, "ground_state": {"method": "r²SCAN", "program": "dft", "energy_above_hull_meV_per_atom": 9, "magnetic_order": "none"}, "notes_on_the_results": {"notes": ["The conductivity would be 5% higher without four-phonon scattering, and unchanged in the relaxation-time approximation.", "Our own correction for the longest sound waves, which phono3py's mesh samples poorly, gives 14% of the conductivity.", "The grains' walls are taken to scatter every phonon. The conductivity in grains includes 0.51 W/(m K) of tunnelling, which was calculated again with the walls' scattering added to the modes' widths. The values by axis within one grain include tunnelling.", "Tunnelling isn't calculated again for the mean values without four-phonon scattering and with one isotope of each element, but is held at 0.51 W/(m K).", "By the fitted force constants, the lowest optical mode at Γ is 102 cm⁻¹, moving the atoms mostly along c, with 63% of its kinetic energy on W, 20% on O (11% on O3) and 18% on Y; and the lowest mode of the waves that double the cell, at M, is 59 cm⁻¹, with 41% of its kinetic energy on O (27% on O1), 41% on Y and 13% on W. A mode can be low because its atoms are heavy, so these shares needn't show which atom is held most loosely.", "A separate calculation of its harmonic spectrum, by frozen waves, found no imaginary mode at its own wavevectors."]}, "run_times": {"this_property": ["Drawing of randomly displaced supercells: 3 s on 4 vCPUs (AMD EPYC).", "r²SCAN single point, 54 runs: from 8 s (112 atoms, 2 k-points) to 46 s (140 atoms, 2×2×2 k-mesh) on 16 vCPUs (AMD EPYC), summing to 15 min.", "r²SCAN DFPT permittivity and Born charges with their ground state (28 atoms, 45 k-points, further k-points of its own for the field's response): 19 s on 16 vCPUs (AMD EPYC).", "phono3py and FourPhonon, phonon Boltzmann transport with three-phonon scattering and randomly sampled four-phonon processes, after a fit of force constants to given forces (28 atoms, 225 three-phonon q-points): 4.9 min on 16 vCPUs (AMD EPYC).", "Together these used 5.5 vCPU-hours."]}}